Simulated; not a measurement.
{"series": "Competing phases: perovskite BaTiO₃ with 1 Ca for Ba and 1 M for Ti in 8 formula units, with its cations in a quasi-random order, stress-free", "what_changes": "M", "about": "These values are gathered from the members' own records, and the series may have further members that aren't given here. A pair of members is compared in the methods that have both. The methods disagree on it if two put it in opposite orders, each by more than any stated margin, and it's otherwise too close to tell if one is within that margin. Signs are counted likewise. A percentage is null where the mean size is within the margin. Agreement between methods doesn't show that they're right.", "quantities": [{"quantity": "its energy over the compounds into which it could split, in meV per formula unit", "methods_and_checks": ["DFT in VASP at 0 K, in small ordered cells, from structures that the learned potential PET-MAD proposed. Each functional has its own relaxations, but for HSE06, which is on the r²SCAN+rVV10 structures. For such cells it has no check against measurements. A doped cell is one arrangement in one shape of cell, either of which can decide the sign of a change."], "members": [{"member": "Hf", "r²SCAN+rVV10": 53.8, "PBEsol": 55.8, "LDA": 69.8, "HSE06": 40.4}, {"member": "Zr", "r²SCAN+rVV10": 52.6, "PBEsol": 54.2, "LDA": 70.3, "HSE06": 36.6}], "agreement": {"margin": 1.5, "all methods": {"on_each_member's_sign": {"agree": 2, "disagree": 0}, "on_each_pair's_order": {"agree": 0, "disagree": 0, "too_close_to_tell": 1}}, "PBEsol against r²SCAN+rVV10": {"on_each_member's_sign": {"agree": 2, "disagree": 0}, "on_each_pair's_order": {"agree": 0, "disagree": 0, "too_close_to_tell": 1}, "mean_difference": 1.8, "mean_absolute_difference_as_percent_of_the_mean_size": 3.4, "mean_absolute_difference_in_changes_between_members_as_percent_of_their_mean_size": null}, "LDA against r²SCAN+rVV10": {"on_each_member's_sign": {"agree": 2, "disagree": 0}, "on_each_pair's_order": {"agree": 0, "disagree": 0, "too_close_to_tell": 1}, "mean_difference": 16.8, "mean_absolute_difference_as_percent_of_the_mean_size": 31.7, "mean_absolute_difference_in_changes_between_members_as_percent_of_their_mean_size": null}, "HSE06 against r²SCAN+rVV10": {"on_each_member's_sign": {"agree": 2, "disagree": 0}, "on_each_pair's_order": {"agree": 0, "disagree": 0, "too_close_to_tell": 1}, "mean_difference": -14.7, "mean_absolute_difference_as_percent_of_the_mean_size": 27.6, "mean_absolute_difference_in_changes_between_members_as_percent_of_their_mean_size": null}}}]}